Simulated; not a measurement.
{"series": "Competing phases: perovskite CaTiO₃ with 5 M for Ti in 8 formula units, with its cations in a quasi-random order, stress-free", "what_changes": "M", "about": "These values are gathered from the members' own records, and the series may have further members that aren't given here. A pair of members is compared in the methods that have both. The methods disagree on it if two put it in opposite orders, each by more than any stated margin, and it's otherwise too close to tell if one is within that margin. Signs are counted likewise. A percentage is null where the mean size is within the margin. Agreement between methods doesn't show that they're right.", "quantities": [{"quantity": "its energy over the compounds into which it could split, in meV per formula unit", "methods_and_checks": ["DFT in VASP at 0 K, in small ordered cells, from structures that the learned potential PET-MAD proposed. Each functional has its own relaxations, but for HSE06, which is on the r²SCAN+rVV10 structures. For such cells it has no check against measurements. A doped cell is one arrangement in one shape of cell, either of which can decide the sign of a change."], "members": [{"member": "Hf", "note": "As the cell repeats, its remaining Ti atoms form endless sheets of sites under 4 Å apart.", "r²SCAN+rVV10": 62.0, "PBEsol": 59.2, "LDA": 66.1, "HSE06": 62.1}, {"member": "Sn", "note": "As the cell repeats, its remaining Ti atoms form endless sheets of sites under 4 Å apart.", "r²SCAN+rVV10": 36.7, "PBEsol": 37.7, "LDA": 39.8, "HSE06": 39.1}, {"member": "Zr", "note": "As the cell repeats, its remaining Ti atoms form endless sheets of sites under 4 Å apart.", "r²SCAN+rVV10": 72.4, "PBEsol": 64.4, "LDA": 73.1, "HSE06": 68.2}], "agreement": {"margin": 1.5, "all methods": {"on_each_member's_sign": {"agree": 3, "disagree": 0}, "on_each_pair's_order": {"agree": 3, "disagree": 0}}, "PBEsol against r²SCAN+rVV10": {"on_each_member's_sign": {"agree": 3, "disagree": 0}, "on_each_pair's_order": {"agree": 3, "disagree": 0}, "mean_difference": -3.27, "mean_absolute_difference_as_percent_of_the_mean_size": 6.9, "mean_absolute_difference_in_changes_between_members_as_percent_of_their_mean_size": 25.2}, "LDA against r²SCAN+rVV10": {"on_each_member's_sign": {"agree": 3, "disagree": 0}, "on_each_pair's_order": {"agree": 3, "disagree": 0}, "mean_difference": 2.63, "mean_absolute_difference_as_percent_of_the_mean_size": 4.6, "mean_absolute_difference_in_changes_between_members_as_percent_of_their_mean_size": 9.5}, "HSE06 against r²SCAN+rVV10": {"on_each_member's_sign": {"agree": 3, "disagree": 0}, "on_each_pair's_order": {"agree": 3, "disagree": 0}, "mean_difference": -0.567, "mean_absolute_difference_as_percent_of_the_mean_size": 3.9, "mean_absolute_difference_in_changes_between_members_as_percent_of_their_mean_size": 18.5}}}]}